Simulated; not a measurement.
{"formula": "B4TeO8", "space_group": "C2/c", "property": "dielectric response", "method": {"name": "r²SCAN perturbation theory, at 0 K", "program": "dft", "known_error": "In our tests against measurements, in r²SCAN, electronic permittivities of main-group and closed-shell compounds were typically 4% too high (65 crystals), and static ones under 20 were 4% off (85, mostly measured at room temperature)."}, "notes": ["The indices and the reflectance, at normal incidence, hold well below the gap and above the vibrations, and the polarisability is by Clausius and Mossotti's relation. A single permittivity is a mean over directions, and the single index and the reflectance follow from the mean electronic permittivity. The principal indices are listed lowest first, and the birefringence is their spread.", "Tensors have x along a and y in the plane of a and b, and a Born tensor is that of the atom at its site's listed position, with a row for each direction of the field. An element's sites are numbered in the structure's order.", "The listed frequencies are harmonic, at Γ and transverse, with each degenerate set given once. Stability away from Γ wasn't calculated.", "The values leave out spin–orbit coupling.", "The remaining notes are on the crystal's structure and ground state.", "The gap in r²SCAN is typically 20 to 30% too narrow, by our tests."], "structure": {"cell": {"a": 15.735, "b": 4.236, "c": 7.444, "beta": 114.77}, "sites": [["B", "8f", 0.1409, 0.1788, 0.492], ["B", "8f", 0.1958, 0.3037, 0.1996], ["Te", "4e", 0, 0.5466, 0.25], ["O", "8f", 0.0487, 0.2698, 0.4795], ["O", "8f", 0.1315, 0.3076, 0.2986], ["O", "8f", 0.1583, 0.1475, 0.0151], ["O", "8f", 0.2158, 0.3544, 0.6646]], "relaxed_in": "r²SCAN", "starting_structure": "a guess, made by putting other elements into another crystal's structure, and relaxing or resizing it with learned potentials"}, "values": {"static_permittivity": 17.4, "electronic_permittivity": 3.73, "ionic_permittivity": 13.6, "refractive_index": 1.93, "principal_refractive_indices": [1.84, 1.953, 2.001], "birefringence": 0.161, "reflectance_below_the_gap": 0.101, "electronic_polarisability_Å3_per_formula_unit": 12.8, "static_permittivity_tensor": [[30.0, 0, -8.6], [0, 7.11, 0], [-8.6, 0, 15.0]], "electronic_permittivity_tensor": [[3.87, 0, 0.09], [0, 3.39, 0], [0.09, 0, 3.95]], "born_charges_e": [{"site": "B1", "mean": 2.51, "tensor": [[2.2, 0.13, 0.65], [-0.44, 2.81, -0.3], [0.52, -0.14, 2.5]]}, {"site": "B2", "mean": 2.85, "tensor": [[3.23, 0.26, -0.02], [-0.11, 2.54, 0.2], [-0.02, 0.03, 2.79]]}, {"site": "Te", "mean": 4.81, "tensor": [[5.04, 0, -0.41], [0, 3.43, 0], [-0.22, 0, 5.95]]}, {"site": "O1", "mean": -1.88, "tensor": [[-1.87, 0.25, 0.39], [0.59, -1.42, 0.15], [0.1, 0.63, -2.35]]}, {"site": "O2", "mean": -2.0, "tensor": [[-2.82, 0.41, 0.47], [0.35, -1.22, 0.2], [0.61, 0.32, -1.95]]}, {"site": "O3", "mean": -1.91, "tensor": [[-1.28, -0.03, -0.43], [0.02, -2.41, -0.37], [-0.4, -0.46, -2.03]]}, {"site": "O4", "mean": -1.98, "tensor": [[-1.98, 0.41, -0.86], [0.38, -2.02, -0.11], [-0.71, -0.26, -1.93]]}], "infrared_active_frequencies_cm-1": [86, 185, 216, 252, 275, 330, 344, 375, 403, 406, 465, 474, 504, 530, 595, 638, 638, 660, 695, 721, 747, 760, 816, 820, 841, 886, 903, 917, 934, 951, 1049, 1051, 1113, 1139, 1151, 1213], "permittivity_that_each_adds": [8.54, 0.32, 1.28, 0.02, 0.32, 0.09, 0.05, 0.01, 0.13, 0.02, 0.02, 0.0, 0.27, 0.0, 0.07, 0.07, 0.02, 0.09, 0.26, 0.0, 0.04, 0.46, 0.01, 0.33, 0.0, 0.54, 0.0, 0.02, 0.03, 0.15, 0.03, 0.03, 0.05, 0.19, 0.01, 0.15], "other_optical_frequencies_cm-1": [93, 125, 147, 204, 208, 244, 262, 330, 331, 343, 372, 415, 434, 448, 477, 529, 535, 565, 578, 640, 667, 699, 718, 732, 787, 804, 826, 861, 869, 910, 913, 953, 985, 1018, 1063, 1089, 1172, 1202, 1202], "highest_polar_longitudinal_frequency_cm-1": 1342}, "ground_state": {"method": "r²SCAN", "program": "dft", "energy_above_hull_meV_per_atom": 11, "magnetic_order": "none"}, "notes_on_the_results": {"notes": ["Of the 13.6 that the ions add to the mean permittivity, 8.54 comes from the vibration at 86 cm⁻¹ (kinetic energy 52% Te, 36% O and 11% B) and 1.28 from that at 216 cm⁻¹ (49% O and 44% Te). The polar vibrations' mean frequency, weighted by what each adds and taken over inverse squares, is 106 cm⁻¹.", "The lowest optical vibration's kinetic energy is 52% Te, 36% O and 11% B, and the highest one's 55% B and 45% O.", "The structure's symmetry forbids piezoelectricity."]}, "run_times": {"this_property": ["r²SCAN DFPT Γ-point phonons, permittivity and Born charges with their ground state (26 atoms, 48 k-points, further k-points of its own for the field's response): 67 s on 16 vCPUs (Intel Xeon)."]}}